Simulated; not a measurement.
{"material": "P6₃/mmc Zr₂N₂S(0001) on I-42d AgAlS₂(110)", "family": "junctions of semiconductors and insulators", "design": {"substrate": "AgAlS2", "film": "Zr2N2S", "fit": 1}, "method": "One abrupt interface between two stoichiometric slabs in vacuum, at 0 K, with the film strained to the substrate. Indices are on the axes of each space group's standard setting. Each crystal was relaxed beforehand in r²SCAN+rVV10 in VASP. The learned potential PET-MAD ranked its faces and endings, and with D3 chose the arrangement, and but for magnetic metals and some other magnets set the film's thinning and inner displacements and each slab's far face, which DFT holds as they are. r²SCAN+rVV10 in our DFT code (PAW, 480 eV, dipole correction) relaxed up to 6 Å on each side of the interface, and the same atoms of each slab alone, for up to three pairs of endings. The values are those of the pair with the highest work of separation less the cost of its two cuts, which is the potential's less what the bare slabs gain in DFT. Band edges are those of the unstrained bulk crystals in HSE06, plus any spin–orbit shift from r²SCAN in VASP, lined up by the atoms' potentials in each slab's middle, and followed to the interface along any field there.", "check_against_measurements": {"summary": "The valence offsets were compared with published measurements on 103 pairs, whatever face was measured, and the conduction offsets on 40, many of them derived from measured gaps. They were 0.91 and 0.93 eV off (root mean square). Half of the valence offsets were within 0.38 eV, but 19 missed by over 1 eV, and the worst by 3.9 eV. Sorted afterwards, those with a face that is said to be made neutral by a partly filled plane, or with a warning of a field, did no better than predicting no change, and those with a gap of over 6 eV were about 1.2 eV off. The work and the dipole are unchecked. About a fifth of the library was added after this comparison: most of its magnets, ordered alloys and semimetals, every crystal of over 24 atoms, and those with Pr, Nd or a noble gas.", "properties": {"valence offset": {"bar": "missed, with a mean error in a change of 0.92 eV, against a bar of 0.35 and 1.76 for predicting no change", "least_change_taken_as_resolved": "0.95 eV"}, "conduction offset": {"bar": "missed, with a mean error in a change of 0.70 eV, against a bar of 0.35 and 1.42 for predicting no change", "least_change_taken_as_resolved": "0.95 eV"}}}, "known_limit": "Our DFT code often warns that a k-mesh, which is shifted off Γ, lacks the crystal's symmetry. For 107 bulk crystals with that warning, the HSE06 gaps were within 0.1 eV of VASP's. Its effect on the slabs is untested.", "warnings": ["Nothing tests how far the two crystals would react in time, or whether this interface could be grown. Other faces, endings or oxygen contents can give very different values."], "substrate": {"formula": "AgAlS2", "space_group": "I-42d", "lattice_lengths_A": [5.707, 5.707, 10.278], "face": "(110)", "cells_in_the_ending": 1, "outer_planes_before_relaxing": "AgAlS, S at 0.4 Å, AgAlS at 2.1 Å, S at 2.4 Å", "on_the_relaxed_bare_face": "each element's outermost atom lies at a depth of 0.0 Å for S, 1.0 Å for Ag and 1.0 Å for Al", "hse06_gap_eV": 3.19, "r2scan_rvv10_gap_without_spin_orbit_coupling_eV": 2.51, "spin_orbit_coupling_included": true, "bare_ionisation_energy_eV": 6.93, "bare_electron_affinity_eV": 3.74}, "film": {"formula": "Zr2N2S", "space_group": "P6_3/mmc", "lattice_lengths_A": [3.612, 3.612, 12.842], "face": "(0001)", "cells_in_the_ending": 1, "outer_planes_before_relaxing": "N, Zr at 0.4 Å, S at 2.3 Å", "on_the_relaxed_bare_face": "each element's outermost atom lies at a depth of 0.0 Å for N, 0.5 Å for Zr and 2.3 Å for S", "note": "The lattice lengths are the unstrained crystal's, and the bare levels the strained film's.", "hse06_gap_eV": 1.43, "r2scan_rvv10_gap_without_spin_orbit_coupling_eV": 0.88, "spin_orbit_coupling_included": true, "bare_ionisation_energy_eV": 5.69, "bare_electron_affinity_eV": 4.26}, "fit": "7 cells of Zr₂N₂S(0001) on 2 of AgAlS₂(110), with [1-100] along [1-11], in 83.0 Å² and 212 atoms; the film is strained by +4.6% and +0.3% in the plane and −1.5% along its normal", "values": {"valence_offset_eV": 0.24, "conduction_offset_eV": -1.52, "work_of_separation_J_per_m2": 0.99, "shortest_distance_across_A": 1.87, "interface_dipole_eV": -0.99, "alignment": "straddling (type I), with the lower conduction edge in Zr₂N₂S and the higher valence edge in Zr₂N₂S"}, "standard_errors": {}, "definitions": {"valence_offset_eV": "The film's valence edge less the substrate's.", "conduction_offset_eV": "The film's conduction edge less the substrate's.", "work_of_separation_J_per_m2": "The energy to part the interface into two relaxed slabs, with the film still strained.", "shortest_distance_across_A": "The shortest distance between an atom of the substrate and one of the film.", "interface_dipole_eV": "How far joining raises the film's levels against the substrate's, from where a common vacuum level puts them."}, "search": ["the learned potential PET-MAD, with D3's dispersion, relaxed 32 placings, and has a work of separation of 1.03 J/m² for this one", "AgAlS₂ ends, before relaxing and in one cell of its face, in AgAlS, S at 0.4 Å, AgAlS at 2.1 Å, S at 2.4 Å", "Zr₂N₂S ends, before relaxing and in one cell of its face, in N, Zr at 0.4 Å, S at 2.3 Å"], "other_endings": [], "bonding": "shortest distance across 1.87 Å (N–Al, the film's atom first); contacts within 1.17 times their covalent radii and 0.7 Å of both atoms' shortest: N–Al 2.4 per nm² at 1.87–1.90 Å, N–Ag 2.4 per nm² at 2.22–2.40 Å, Zr–S 4.8 per nm² at 2.58–2.76 Å", "structure": {"cell_A": [[6.534, 0.0, 0.0], [-3.098, 12.696, 0.0], [0.0, 0.0, 56.0]], "symbols": "S Ag Al S S Ag Al S S Ag Al S S Ag Al S S Ag Al S S Ag Al S S Ag Al S S Ag Al S S Ag Al S S Ag Al S S Ag Al S S Ag Al S S Ag Al S S Ag Al S S Ag Al S S Ag Al S S Ag Al S S Ag Al S N Zr S Zr N N Zr S Zr N N Zr S Zr N N Zr S Zr N N Zr S Zr N N Zr S Zr N N Zr S Zr N N Zr S Zr N N Zr S Zr N N Zr S Zr N N Zr S Zr N N Zr S Zr N N Zr S Zr N N Zr S Zr N N Zr S Zr N N Zr S Zr N N Zr S Zr N N Zr S Zr N N Zr S Zr N N Zr S Zr N N Zr S Zr N N Zr S Zr N N Zr S Zr N N Zr S Zr N N Zr S Zr N N Zr S Zr N N Zr S Zr N N Zr S Zr N", "substrate_atoms": 72, "positions_from_the_learned_potential_A": [[4.64, 3.83, 6.84], [-2.85, 12.34, 7.82], [2.97, 3.0, 7.88], [2.46, 0.88, 7.5], [1.52, 4.04, 9.22], [5.51, 3.28, 9.14], [1.73, 6.29, 9.36], [5.39, 0.72, 9.61], [2.16, 0.62, 11.22], [2.5, 3.14, 11.41], [0.01, 0.0, 11.4], [4.87, 4.1, 11.54], [5.63, 0.93, 13.23], [1.72, 6.35, 13.41], [5.76, 3.17, 13.41], [1.37, 3.83, 13.59], [4.64, 3.83, 15.25], [0.0, 0.0, 15.43], [2.49, 3.17, 15.43], [2.37, 0.93, 15.61], [1.59, 4.11, 17.27], [-0.77, 3.17, 17.45], [1.72, 6.35, 17.45], [5.41, 0.65, 17.62], [2.09, 0.79, 19.22], [2.12, 3.34, 19.74], [-3.07, 12.62, 19.42], [4.61, 4.1, 19.56], [5.42, 0.9, 21.09], [3.05, 0.15, 21.51], [5.46, 3.1, 21.38], [0.87, 4.11, 21.89], [4.08, 3.4, 23.15], [5.46, 0.05, 23.47], [1.92, 2.89, 23.49], [1.5, 0.76, 23.35], [3.09, 10.18, 6.84], [-1.3, 5.99, 7.82], [1.42, 9.35, 7.88], [0.91, 7.22, 7.5], [-0.03, 10.39, 9.22], [3.97, 9.62, 9.14], [0.18, 12.64, 9.36], [3.84, 7.07, 9.61], [0.61, 6.97, 11.22], [0.96, 9.49, 11.41], [-1.54, 6.35, 11.4], [3.32, 10.44, 11.54], [4.08, 7.28, 13.23], [0.17, 12.7, 13.41], [4.21, 9.52, 13.41], [-0.18, 10.18, 13.59], [3.09, 10.18, 15.25], [-1.55, 6.35, 15.43], [0.94, 9.52, 15.43], [0.82, 7.28, 15.61], [0.04, 10.46, 17.27], [-2.32, 9.52, 17.45], [0.17, 12.7, 17.45], [3.87, 7.0, 17.62], [0.6, 6.97, 19.29], [1.12, 9.48, 19.41], [4.97, 6.33, 19.47], [3.51, 10.39, 19.71], [4.29, 7.23, 21.42], [1.88, 6.59, 21.48], [-1.91, 9.49, 21.49], [0.17, 10.36, 21.62], [3.51, 10.25, 23.27], [-1.21, 5.76, 23.49], [1.35, 9.66, 23.47], [0.63, 7.59, 23.41], [3.97, 10.03, 49.16], [-1.49, 8.22, 48.67], [2.85, 8.22, 46.81], [-1.48, 8.22, 44.94], [3.97, 10.04, 44.53], [-1.46, 8.2, 42.8], [3.99, 10.03, 42.38], [2.9, 8.21, 40.5], [3.99, 10.03, 38.62], [-1.46, 8.2, 38.21], [3.97, 10.04, 36.47], [-1.48, 8.21, 36.06], [2.85, 8.22, 34.18], [-1.47, 8.21, 32.3], [3.97, 10.04, 31.88], [-1.46, 8.21, 30.17], [3.99, 10.03, 29.74], [2.87, 8.26, 27.88], [4.01, 9.98, 25.92], [-1.55, 8.18, 25.63], [0.59, 0.97, 49.16], [-1.44, 11.84, 48.67], [2.9, 11.85, 46.81], [-1.43, 11.84, 44.94], [0.58, 0.97, 44.53], [-1.41, 11.83, 42.8], [0.6, 0.96, 42.38], [2.95, 11.83, 40.5], [0.6, 0.96, 38.62], [-1.41, 11.83, 38.21], [0.58, 0.97, 36.47], [-1.43, 11.84, 36.06], [2.9, 11.85, 34.18], [-1.42, 11.84, 32.3], [0.58, 0.97, 31.88], [-1.41, 11.85, 30.15], [0.6, 0.96, 29.74], [2.92, 11.79, 27.79], [0.72, 0.88, 25.85], [-1.36, 11.71, 25.69], [0.73, 11.85, 49.16], [1.8, 10.03, 48.67], [-0.39, 10.03, 46.81], [1.81, 10.03, 44.94], [0.73, 11.85, 44.53], [1.84, 10.02, 42.8], [0.75, 11.84, 42.38], [-0.34, 10.02, 40.5], [0.74, 11.84, 38.62], [1.83, 10.02, 38.21], [0.73, 11.85, 36.47], [1.82, 10.03, 36.06], [-0.39, 10.03, 34.18], [1.82, 10.03, 32.3], [0.73, 11.85, 31.88], [1.84, 10.03, 30.17], [0.75, 11.83, 29.75], [-0.33, 10.0, 27.91], [0.69, 11.83, 26.09], [1.47, 10.0, 25.33], [0.64, 4.59, 49.16], [1.71, 2.77, 48.67], [-0.49, 2.78, 46.81], [1.72, 2.77, 44.94], [0.63, 4.6, 44.53], [1.74, 2.76, 42.8], [0.65, 4.59, 42.38], [-0.44, 2.77, 40.5], [0.65, 4.59, 38.62], [1.74, 2.76, 38.21], [0.63, 4.6, 36.47], [1.72, 2.77, 36.06], [-0.49, 2.78, 34.18], [1.72, 2.77, 32.3], [0.63, 4.6, 31.88], [1.74, 2.75, 30.15], [0.66, 4.59, 29.77], [-0.38, 2.73, 27.78], [0.77, 4.66, 26.16], [1.86, 3.0, 25.34], [3.88, 2.78, 49.16], [4.95, 0.96, 48.67], [2.75, 0.96, 46.81], [4.96, 0.96, 44.94], [3.87, 2.78, 44.53], [4.98, 0.95, 42.8], [3.89, 2.77, 42.38], [2.81, 0.95, 40.5], [3.89, 2.77, 38.62], [4.98, 0.95, 38.21], [3.87, 2.78, 36.47], [4.96, 0.96, 36.06], [2.76, 0.96, 34.18], [4.96, 0.96, 32.3], [3.87, 2.78, 31.88], [4.98, 0.95, 30.14], [3.89, 2.77, 29.75], [2.81, 1.02, 27.79], [4.11, 2.85, 25.86], [5.03, 0.92, 25.46], [0.68, 8.22, 49.16], [1.76, 6.4, 48.67], [-0.44, 6.4, 46.81], [1.77, 6.4, 44.94], [0.68, 8.22, 44.53], [1.79, 6.39, 42.8], [0.7, 8.21, 42.38], [-0.39, 6.39, 40.5], [0.7, 8.21, 38.62], [1.79, 6.39, 38.21], [0.68, 8.22, 36.47], [1.77, 6.4, 36.06], [-0.44, 6.4, 34.18], [1.77, 6.4, 32.3], [0.68, 8.22, 31.88], [1.8, 6.38, 30.16], [0.7, 8.23, 29.75], [-0.38, 6.41, 27.95], [0.6, 8.09, 25.96], [1.89, 6.32, 25.73], [3.93, 6.41, 49.16], [5.0, 4.59, 48.67], [2.8, 4.59, 46.81], [5.01, 4.59, 44.94], [3.92, 6.41, 44.53], [5.03, 4.58, 42.8], [3.94, 6.4, 42.38], [2.86, 4.58, 40.5], [3.94, 6.4, 38.62], [5.03, 4.57, 38.21], [3.92, 6.41, 36.47], [5.01, 4.59, 36.06], [2.8, 4.59, 34.18], [5.01, 4.59, 32.3], [3.92, 6.41, 31.88], [5.04, 4.56, 30.16], [3.95, 6.4, 29.77], [2.93, 4.53, 27.91], [3.95, 6.42, 26.2], [5.18, 4.73, 25.58]], "relaxed_positions_A": [[4.64, 3.83, 6.84], [-2.85, 12.34, 7.82], [2.97, 3.0, 7.88], [2.46, 0.88, 7.5], [1.52, 4.04, 9.22], [5.51, 3.28, 9.14], [1.73, 6.29, 9.36], [5.39, 0.72, 9.61], [2.16, 0.62, 11.22], [2.5, 3.14, 11.41], [0.01, 0.0, 11.4], [4.87, 4.1, 11.54], [5.63, 0.93, 13.23], [1.72, 6.35, 13.41], [5.76, 3.17, 13.41], [1.37, 3.83, 13.59], [4.64, 3.83, 15.25], [0.0, 0.0, 15.43], [2.49, 3.17, 15.43], [2.37, 0.93, 15.61], [1.59, 4.11, 17.27], [-0.77, 3.17, 17.45], [1.72, 6.35, 17.45], [5.41, 0.65, 17.62], [2.08, 0.81, 19.21], [2.1, 3.38, 19.78], [-3.07, 12.63, 19.42], [4.61, 4.1, 19.57], [5.42, 0.9, 21.09], [3.02, 0.16, 21.49], [5.44, 3.1, 21.39], [0.85, 4.11, 21.92], [4.08, 3.41, 23.17], [5.48, 0.08, 23.46], [1.92, 2.87, 23.5], [1.5, 0.74, 23.36], [3.09, 10.18, 6.84], [-1.3, 5.99, 7.82], [1.42, 9.35, 7.88], [0.91, 7.22, 7.5], [-0.03, 10.39, 9.22], [3.97, 9.62, 9.14], [0.18, 12.64, 9.36], [3.84, 7.07, 9.61], [0.61, 6.97, 11.22], [0.96, 9.49, 11.41], [-1.54, 6.35, 11.4], [3.32, 10.44, 11.54], [4.08, 7.28, 13.23], [0.17, 12.7, 13.41], [4.21, 9.52, 13.41], [-0.18, 10.18, 13.59], [3.09, 10.18, 15.25], [-1.55, 6.35, 15.43], [0.94, 9.52, 15.43], [0.82, 7.28, 15.61], [0.04, 10.46, 17.27], [-2.32, 9.52, 17.45], [0.17, 12.7, 17.45], [3.87, 7.0, 17.62], [0.6, 6.97, 19.28], [1.12, 9.49, 19.4], [4.97, 6.32, 19.47], [3.52, 10.4, 19.71], [4.31, 7.24, 21.42], [1.9, 6.61, 21.44], [-1.89, 9.51, 21.49], [0.18, 10.38, 21.63], [3.52, 10.28, 23.27], [-1.2, 5.81, 23.47], [1.38, 9.66, 23.47], [0.68, 7.59, 23.42], [3.98, 10.03, 49.17], [-1.48, 8.21, 48.68], [2.86, 8.21, 46.82], [-1.47, 8.21, 44.95], [3.98, 10.03, 44.54], [-1.45, 8.2, 42.81], [4.0, 10.02, 42.39], [2.91, 8.2, 40.51], [3.99, 10.02, 38.63], [-1.45, 8.2, 38.22], [3.98, 10.03, 36.49], [-1.47, 8.21, 36.07], [2.86, 8.21, 34.19], [-1.47, 8.21, 32.31], [3.98, 10.03, 31.89], [-1.46, 8.2, 30.18], [4.0, 10.02, 29.74], [2.86, 8.26, 27.88], [4.03, 9.96, 25.92], [-1.54, 8.16, 25.63], [0.59, 0.96, 49.17], [-1.43, 11.84, 48.68], [2.91, 11.84, 46.82], [-1.42, 11.84, 44.95], [0.59, 0.96, 44.54], [-1.4, 11.82, 42.81], [0.61, 0.95, 42.39], [2.96, 11.83, 40.51], [0.61, 0.95, 38.63], [-1.4, 11.82, 38.22], [0.59, 0.96, 36.49], [-1.42, 11.83, 36.07], [2.91, 11.84, 34.19], [-1.42, 11.83, 32.31], [0.59, 0.96, 31.89], [-1.4, 11.85, 30.16], [0.61, 0.95, 29.74], [2.93, 11.8, 27.81], [0.73, 0.87, 25.86], [-1.36, 11.7, 25.7], [0.74, 11.84, 49.17], [1.81, 10.02, 48.68], [-0.39, 10.03, 46.82], [1.82, 10.02, 44.95], [0.73, 11.84, 44.54], [1.84, 10.01, 42.81], [0.75, 11.83, 42.39], [-0.33, 10.01, 40.51], [0.75, 11.83, 38.63], [1.84, 10.01, 38.22], [0.73, 11.84, 36.49], [1.82, 10.02, 36.07], [-0.38, 10.03, 34.19], [1.83, 10.02, 32.31], [0.73, 11.84, 31.89], [1.85, 10.03, 30.18], [0.76, 11.82, 29.75], [-0.33, 9.98, 27.93], [0.7, 11.82, 26.08], [1.48, 10.0, 25.33], [0.64, 4.59, 49.17], [1.72, 2.77, 48.68], [-0.48, 2.77, 46.82], [1.73, 2.77, 44.95], [0.64, 4.59, 44.54], [1.75, 2.76, 42.81], [0.66, 4.58, 42.39], [-0.43, 2.76, 40.51], [0.65, 4.58, 38.63], [1.74, 2.75, 38.22], [0.64, 4.59, 36.49], [1.73, 2.77, 36.07], [-0.48, 2.77, 34.19], [1.73, 2.77, 32.31], [0.64, 4.59, 31.89], [1.74, 2.75, 30.17], [0.67, 4.58, 29.78], [-0.39, 2.73, 27.81], [0.78, 4.64, 26.17], [1.86, 2.98, 25.37], [3.89, 2.77, 49.17], [4.96, 0.95, 48.68], [2.76, 0.96, 46.82], [4.97, 0.95, 44.95], [3.88, 2.78, 44.54], [4.99, 0.94, 42.81], [3.9, 2.77, 42.39], [2.82, 0.94, 40.51], [3.9, 2.77, 38.63], [4.99, 0.94, 38.22], [3.88, 2.77, 36.49], [4.97, 0.95, 36.07], [2.76, 0.96, 34.19], [4.97, 0.95, 32.31], [3.88, 2.78, 31.89], [4.99, 0.94, 30.16], [3.91, 2.76, 29.76], [2.81, 1.02, 27.8], [4.11, 2.84, 25.88], [5.05, 0.92, 25.48], [0.69, 8.21, 49.17], [1.76, 6.4, 48.68], [-0.43, 6.4, 46.82], [1.77, 6.39, 44.95], [0.69, 8.22, 44.54], [1.8, 6.38, 42.81], [0.7, 8.21, 42.39], [-0.38, 6.39, 40.51], [0.7, 8.21, 38.63], [1.79, 6.38, 38.22], [0.68, 8.22, 36.49], [1.78, 6.39, 36.07], [-0.43, 6.4, 34.19], [1.78, 6.39, 32.31], [0.69, 8.22, 31.89], [1.81, 6.38, 30.17], [0.71, 8.22, 29.76], [-0.37, 6.41, 27.96], [0.62, 8.08, 25.94], [1.89, 6.3, 25.74], [3.93, 6.4, 49.17], [5.01, 4.58, 48.68], [2.81, 4.58, 46.82], [5.02, 4.58, 44.95], [3.93, 6.4, 44.54], [5.04, 4.57, 42.81], [3.95, 6.39, 42.39], [2.86, 4.57, 40.51], [3.95, 6.39, 38.63], [5.04, 4.57, 38.22], [3.93, 6.4, 36.49], [5.02, 4.58, 36.07], [2.81, 4.58, 34.19], [5.02, 4.58, 32.31], [3.93, 6.4, 31.89], [5.05, 4.56, 30.17], [3.96, 6.4, 29.78], [2.93, 4.52, 27.92], [3.95, 6.4, 26.19], [5.19, 4.71, 25.61]], "largest_force_eV_per_A": 0.079}, "run_times": ["structure search with the learned potential PET-MAD and D3 (212 atoms): 469 s on 16 vCPUs (AMD EPYC).", "r²SCAN+rVV10 potentials and edges of a bulk crystal in our DFT code, 2 runs (8 to 10 atoms): 5 to 8 s each on 16 vCPUs (AMD EPYC).", "HSE06 band edges of a bulk crystal in our DFT code, 2 runs (8 to 10 atoms): 9 s each on 16 vCPUs (AMD EPYC).", "r²SCAN+rVV10 relaxation of a slab in our DFT code, 3 runs (72 to 212 atoms): 60 to 1,033 s each on 16 vCPUs (Intel Xeon).", "r²SCAN+rVV10 single point of a slab in our DFT code, 3 runs (72 to 212 atoms): 56 to 968 s each on 16 vCPUs (Intel Xeon)."]}